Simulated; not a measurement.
{"material": "Pbam Ca₂SnO₄(010) on R-3m NaLuS₂(0001)", "family": "junctions of semiconductors and insulators", "design": {"substrate": "NaLuS2", "film": "Ca2SnO4", "fit": 1}, "method": "One abrupt interface between two stoichiometric slabs in vacuum, at 0 K, with the film strained to the substrate. Indices are on the axes of each space group's standard setting. Each crystal was relaxed beforehand in r²SCAN+rVV10 in VASP. The learned potential PET-MAD ranked its faces and endings, and with D3 chose the arrangement, and but for magnetic metals and some other magnets set the film's thinning and inner displacements and each slab's far face, which DFT holds as they are. r²SCAN+rVV10 in our DFT code (PAW, 480 eV, dipole correction) relaxed up to 6 Å on each side of the interface, and the same atoms of each slab alone, for up to three pairs of endings. The values are those of the pair with the highest work of separation less the cost of its two cuts, which is the potential's less what the bare slabs gain in DFT. Band edges are those of the unstrained bulk crystals in HSE06, plus any spin–orbit shift from r²SCAN in VASP, lined up by the atoms' potentials in each slab's middle, and followed to the interface along any field there.", "check_against_measurements": {"summary": "The valence offsets were compared with published measurements on 103 pairs, whatever face was measured, and the conduction offsets on 40, many of them derived from measured gaps. They were 0.91 and 0.93 eV off (root mean square). Half of the valence offsets were within 0.38 eV, but 19 missed by over 1 eV, and the worst by 3.9 eV. Sorted afterwards, those with a face that is said to be made neutral by a partly filled plane, or with a warning of a field, did no better than predicting no change, and those with a gap of over 6 eV were about 1.2 eV off. The work and the dipole are unchecked. About a fifth of the library was added after this comparison: most of its magnets, ordered alloys and semimetals, every crystal of over 24 atoms, and those with Pr, Nd or a noble gas.", "properties": {"valence offset": {"bar": "missed, with a mean error in a change of 0.92 eV, against a bar of 0.35 and 1.76 for predicting no change", "least_change_taken_as_resolved": "0.95 eV"}, "conduction offset": {"bar": "missed, with a mean error in a change of 0.70 eV, against a bar of 0.35 and 1.42 for predicting no change", "least_change_taken_as_resolved": "0.95 eV"}}}, "known_limit": "Where our DFT code holds a lanthanide's 4f shell in the core, it uses pslibrary's PAW files with an added f projector. That projector was set by agreement with VASP, so a repeat in VASP isn't wholly independent.", "warnings": ["The 4f electrons of Lu are held in the core, as for a trivalent atom, by pslibrary's PAW files with an added f projector that was set by agreement with VASP.", "Nothing tests how far the two crystals would react in time, or whether this interface could be grown. Other faces, endings or oxygen contents can give very different values."], "caution": "Some of these results are doubtful; see the notes after them.", "substrate": {"formula": "NaLuS2", "space_group": "R-3m", "lattice_lengths_A": [3.865, 3.865, 19.616], "face": "(0001)", "cells_in_the_ending": 2, "outer_planes_before_relaxing": "Na, S₂ at 1.8 Å", "on_the_relaxed_bare_face": "each element's outermost atom lies at a depth of 0.0 Å for Na, 1.4 Å for S and 2.9 Å for Lu", "hse06_gap_eV": 3.25, "r2scan_rvv10_gap_without_spin_orbit_coupling_eV": 2.73, "spin_orbit_coupling_included": true, "bare_ionisation_energy_eV": 3.44, "bare_electron_affinity_eV": 0.2}, "film": {"formula": "Ca2SnO4", "space_group": "Pbam", "lattice_lengths_A": [5.748, 9.68, 3.268], "face": "(010)", "cells_in_the_ending": 1, "outer_planes_before_relaxing": "CaO, O at 1.4 Å, Sn at 1.9 Å, O at 2.3 Å", "on_the_relaxed_bare_face": "each element's outermost atom lies at a depth of 0.0 Å for O, 0.2 Å for Ca and 1.7 Å for Sn", "note": "The lattice lengths are the unstrained crystal's, and the bare levels the strained film's.", "hse06_gap_eV": 4.47, "r2scan_rvv10_gap_without_spin_orbit_coupling_eV": 3.46, "spin_orbit_coupling_included": true, "bare_ionisation_energy_eV": 6.02, "bare_electron_affinity_eV": 1.55}, "fit": "4 cells of Ca₂SnO₄(010) on 6 of NaLuS₂(0001), with [101] along [1-100], in 77.6 Å² and 184 atoms; the film is strained by +2.4% and +0.9% in the plane and −1.5% along its normal", "values": {"valence_offset_eV": -1.03, "conduction_offset_eV": 0.2, "work_of_separation_J_per_m2": 1.19, "shortest_distance_across_A": 2.25, "interface_dipole_eV": 1.55, "alignment": "straddling (type I), with the lower conduction edge in NaLuS₂ and the higher valence edge in NaLuS₂"}, "standard_errors": {}, "definitions": {"valence_offset_eV": "The film's valence edge less the substrate's.", "conduction_offset_eV": "The film's conduction edge less the substrate's.", "work_of_separation_J_per_m2": "The energy to part the interface into two relaxed slabs, with the film still strained.", "shortest_distance_across_A": "The shortest distance between an atom of the substrate and one of the film.", "interface_dipole_eV": "How far joining raises the film's levels against the substrate's, from where a common vacuum level puts them."}, "search": ["the learned potential PET-MAD, with D3's dispersion, relaxed 48 placings of 3 pairs of endings, and has a work of separation of 1.30 J/m² for this one", "NaLuS₂(0001) is made neutral by a partly filled outer plane, and ends, before relaxing and in 2 cells of its face, in Na, S₂ at 1.8 Å", "Ca₂SnO₄ ends, before relaxing and in one cell of its face, in CaO, O at 1.4 Å, Sn at 1.9 Å, O at 2.3 Å"], "other_endings": ["in the same DFT with Ca₂SnO₄ ending in O, Sn at 0.5 Å, O at 1.0 Å, CaO at 2.3 Å, which ranks 0.29 J/m² behind: valence offset −1.82 eV, conduction offset −0.59 eV, dipole +2.60 eV and work of separation 1.00 J/m², with a bare ionisation energy of 7.86 eV for Ca₂SnO₄ and O–Na nearest across (its joined cell's furthest atom, of Na, moved 4.04 Å; less sure, for states deep in a bare slab's gap, a rearranged joined cell and a rearranged bare slab)", "in the same DFT with Ca₂SnO₄ ending in CaO, CaO at 1.3 Å, O at 2.6 Å, which ranks 0.32 J/m² behind: valence offset −1.34 eV, conduction offset −0.12 eV, dipole +1.33 eV and work of separation 0.97 J/m², with a bare ionisation energy of 6.11 eV for Ca₂SnO₄ and O–Na nearest across (its joined cell's furthest atom, of Na, moved 3.91 Å; less sure, for states deep in a bare slab's gap, a rearranged joined cell and a rearranged bare slab)"], "bonding": "shortest distance across 2.25 Å (O–Na, the film's atom first); contacts within 1.17 times their covalent radii and 0.7 Å of both atoms' shortest: O–Na 11.6 per nm² at 2.25–2.50 Å, Ca–S 5.2 per nm² at 2.76–3.24 Å, Ca–Na 1.3 per nm² at 2.89 Å", "structure": {"cell_A": [[-5.797, -3.347, 0.0], [5.797, -10.041, 0.0], [0.0, 0.0, 51.2]], "symbols": "Na S S Lu Lu S S Na Na S S Lu Lu S S Na Na S S Lu Lu S S Na Na S S Lu Lu S S Na Na S S Lu Lu S S Na Na S S Lu Lu S S Na Na S S Lu Lu S S Na Na S S Lu Lu S S Na Na S S Lu Lu S S Na O Ca O Sn O Ca O O Ca O Sn O Ca O O Ca O Sn O Ca O O Ca O Sn O Ca O O Ca O Sn O Ca O O Ca O Sn O Ca O O Ca O Sn O Ca O O Ca O Sn O Ca O O Ca O Sn O Ca O O Ca O Sn O Ca O O Ca O Sn O Ca O O Ca O Sn O Ca O O Ca O Sn O Ca O O Ca O Sn O Ca O O Ca O Sn O Ca O O Ca O Sn O Ca O", "substrate_atoms": 72, "positions_from_the_learned_potential_A": [[-0.03, -6.71, 6.53], [-1.94, -7.81, 7.94], [0.0, -4.46, 7.9], [1.95, -5.57, 9.39], [-1.96, -5.59, 9.42], [0.01, -6.69, 10.89], [1.92, -3.35, 10.9], [0.0, -4.46, 12.67], [-1.93, -7.81, 12.67], [-1.93, -5.58, 14.46], [1.93, -5.58, 14.46], [-3.86, -6.69, 15.94], [0.0, -6.69, 15.94], [0.0, -4.46, 17.42], [-1.93, -7.81, 17.42], [1.93, -5.58, 19.21], [-1.93, -5.58, 19.21], [0.01, -6.71, 20.97], [-3.86, -6.67, 20.98], [-1.95, -7.81, 22.45], [0.01, -4.47, 22.42], [1.94, -5.57, 24.02], [-1.92, -5.55, 23.88], [-3.79, -6.47, 25.88], [-1.96, -3.36, 6.53], [-3.87, -4.46, 7.94], [3.87, -11.15, 7.9], [0.01, -2.22, 9.39], [1.91, -12.28, 9.42], [-1.92, -3.34, 10.89], [5.78, -10.05, 10.9], [-1.93, -1.12, 12.67], [-3.86, -4.46, 12.67], [-3.86, -2.23, 14.46], [0.0, -2.23, 14.46], [-5.8, -3.35, 15.94], [-1.93, -3.35, 15.94], [-1.93, -1.12, 17.42], [-3.86, -4.46, 17.42], [0.0, -2.23, 19.21], [-3.86, -2.23, 19.21], [-1.96, -3.33, 20.99], [0.01, -13.38, 21.02], [-3.87, -4.43, 22.53], [3.86, -11.16, 22.5], [0.02, -2.32, 23.9], [1.95, -12.2, 24.14], [-0.8, -1.01, 25.93], [1.91, -10.06, 6.53], [-0.01, -11.16, 7.94], [1.94, -7.81, 7.9], [3.88, -8.92, 9.39], [-0.02, -8.94, 9.42], [1.94, -10.03, 10.89], [3.85, -6.7, 10.9], [1.93, -7.81, 12.67], [-0.0, -11.16, 12.67], [-0.0, -8.93, 14.46], [3.86, -8.93, 14.46], [-1.93, -10.04, 15.94], [1.93, -10.04, 15.94], [1.93, -7.81, 17.42], [-0.0, -11.16, 17.42], [3.86, -8.93, 19.21], [-0.0, -8.93, 19.21], [1.93, -10.05, 21.01], [-1.92, -10.04, 21.0], [0.01, -11.17, 22.53], [1.96, -7.82, 22.47], [3.88, -8.91, 23.91], [-0.03, -8.93, 23.96], [2.09, -9.63, 25.81], [-0.06, -10.1, 44.67], [-0.85, -8.12, 44.43], [3.08, -8.0, 43.4], [-0.6, -11.03, 42.97], [-1.41, -9.09, 42.38], [2.52, -8.96, 41.15], [4.81, -8.36, 41.1], [0.46, -9.19, 40.02], [-1.82, -9.81, 39.92], [2.95, -8.21, 38.66], [3.75, -10.18, 38.18], [-1.25, -8.79, 37.7], [3.52, -7.19, 36.44], [4.13, -9.49, 36.32], [-0.22, -10.33, 35.27], [-0.83, -8.03, 35.15], [3.1, -7.96, 33.89], [-0.6, -11.01, 33.41], [-1.4, -9.05, 32.94], [2.51, -8.95, 31.7], [4.81, -8.36, 31.56], [0.47, -9.23, 30.51], [-1.83, -9.79, 30.44], [2.92, -8.19, 29.21], [3.77, -10.09, 28.68], [-1.25, -8.84, 28.19], [3.43, -7.07, 27.02], [4.28, -9.17, 26.94], [-2.96, -1.74, 44.67], [2.05, -9.79, 44.43], [0.18, -13.02, 43.4], [-3.5, -2.66, 42.97], [1.49, -10.76, 42.38], [-0.37, -0.59, 41.15], [-3.89, -3.34, 41.1], [3.36, -10.86, 40.02], [1.08, -11.48, 39.92], [0.05, -13.23, 38.66], [0.85, -1.81, 38.18], [1.65, -10.47, 37.7], [0.62, -12.22, 36.44], [-4.56, -4.47, 36.32], [-3.12, -1.96, 35.27], [2.07, -9.71, 35.15], [0.2, -12.98, 33.89], [-3.5, -2.65, 33.41], [1.5, -10.72, 32.94], [-0.37, -0.6, 31.69], [-3.89, -3.33, 31.56], [3.37, -10.85, 30.49], [1.08, -11.47, 30.44], [0.08, -13.22, 29.18], [0.91, -1.78, 28.65], [1.7, -10.46, 28.1], [0.69, -12.23, 27.1], [-4.4, -4.27, 26.87], [-0.06, -3.41, 44.67], [-0.85, -1.42, 44.43], [-2.72, -4.66, 43.4], [-0.6, -4.34, 42.97], [-1.41, -2.4, 42.38], [-3.27, -5.62, 41.15], [-0.99, -5.02, 41.1], [0.46, -2.5, 40.02], [-1.82, -3.12, 39.92], [-2.85, -4.87, 38.66], [-2.05, -6.83, 38.18], [-1.25, -2.1, 37.7], [-2.28, -3.85, 36.44], [-1.67, -6.15, 36.32], [-0.22, -3.64, 35.27], [-0.83, -1.34, 35.15], [-2.7, -4.61, 33.89], [-0.6, -4.32, 33.41], [-1.4, -2.36, 32.94], [-3.29, -5.64, 31.69], [-1.0, -4.99, 31.56], [0.44, -2.48, 30.48], [-1.82, -3.1, 30.44], [-2.8, -4.83, 29.18], [-2.04, -6.84, 28.69], [-1.25, -2.02, 28.04], [-2.16, -3.97, 27.06], [-1.69, -6.09, 26.88], [2.83, -5.08, 44.67], [-3.75, -6.44, 44.43], [0.18, -6.33, 43.4], [2.3, -6.01, 42.97], [1.49, -4.07, 42.38], [-0.37, -7.29, 41.15], [1.91, -6.69, 41.1], [-2.44, -7.52, 40.02], [1.08, -4.79, 39.92], [0.05, -6.54, 38.66], [0.85, -8.5, 38.18], [1.65, -3.77, 37.7], [0.62, -5.52, 36.44], [1.23, -7.82, 36.32], [2.68, -5.31, 35.27], [-3.73, -6.36, 35.15], [0.2, -6.28, 33.89], [2.3, -5.99, 33.41], [1.5, -4.03, 32.94], [-0.38, -7.28, 31.68], [1.9, -6.68, 31.56], [-2.49, -7.53, 30.52], [1.03, -4.81, 30.27], [-0.03, -6.65, 29.31], [0.84, -8.45, 28.68], [1.66, -3.69, 28.17], [-0.06, -6.75, 25.64], [1.37, -7.77, 26.88]], "relaxed_positions_A": [[-0.03, -6.71, 6.53], [-1.94, -7.81, 7.94], [0.0, -4.46, 7.9], [1.95, -5.57, 9.39], [-1.96, -5.59, 9.42], [0.01, -6.69, 10.89], [1.92, -3.35, 10.9], [0.0, -4.46, 12.67], [-1.93, -7.81, 12.67], [-1.93, -5.58, 14.46], [1.93, -5.58, 14.46], [-3.86, -6.69, 15.94], [0.0, -6.69, 15.94], [0.0, -4.46, 17.42], [-1.93, -7.81, 17.42], [1.93, -5.58, 19.21], [-1.93, -5.58, 19.21], [0.01, -6.72, 20.99], [-3.86, -6.67, 21.0], [-1.95, -7.82, 22.45], [0.0, -4.47, 22.42], [1.94, -5.57, 24.01], [-1.92, -5.56, 23.87], [-3.79, -6.48, 25.88], [-1.96, -3.36, 6.53], [-3.87, -4.46, 7.94], [3.87, -11.15, 7.9], [0.01, -2.22, 9.39], [1.91, -12.28, 9.42], [-1.92, -3.34, 10.89], [5.78, -10.05, 10.9], [-1.93, -1.12, 12.67], [-3.86, -4.46, 12.67], [-3.86, -2.23, 14.46], [0.0, -2.23, 14.46], [-5.8, -3.35, 15.94], [-1.93, -3.35, 15.94], [-1.93, -1.12, 17.42], [-3.86, -4.46, 17.42], [0.0, -2.23, 19.21], [-3.86, -2.23, 19.21], [-1.96, -3.33, 21.0], [0.02, -13.38, 21.04], [-3.87, -4.43, 22.54], [3.87, -11.16, 22.5], [0.02, -2.32, 23.89], [1.96, -12.21, 24.13], [-0.8, -1.0, 25.91], [1.91, -10.06, 6.53], [-0.01, -11.16, 7.94], [1.94, -7.81, 7.9], [3.88, -8.92, 9.39], [-0.02, -8.94, 9.42], [1.94, -10.03, 10.89], [3.85, -6.7, 10.9], [1.93, -7.81, 12.67], [0.0, -11.16, 12.67], [0.0, -8.93, 14.46], [3.86, -8.93, 14.46], [-1.93, -10.04, 15.94], [1.93, -10.04, 15.94], [1.93, -7.81, 17.42], [0.0, -11.16, 17.42], [3.86, -8.93, 19.21], [0.0, -8.93, 19.21], [1.93, -10.06, 21.02], [-1.92, -10.04, 21.01], [0.02, -11.17, 22.53], [1.96, -7.82, 22.47], [3.88, -8.92, 23.9], [-0.03, -8.93, 23.95], [2.1, -9.62, 25.8], [-0.07, -10.1, 44.68], [-0.85, -8.11, 44.44], [3.08, -8.0, 43.41], [-0.6, -11.03, 42.98], [-1.41, -9.08, 42.39], [2.52, -8.96, 41.16], [4.8, -8.36, 41.11], [0.46, -9.19, 40.04], [-1.82, -9.81, 39.93], [2.95, -8.21, 38.67], [3.75, -10.17, 38.19], [-1.25, -8.79, 37.71], [3.52, -7.19, 36.45], [4.13, -9.49, 36.33], [-0.22, -10.32, 35.28], [-0.83, -8.03, 35.16], [3.1, -7.95, 33.9], [-0.6, -11.01, 33.42], [-1.4, -9.04, 32.95], [2.51, -8.95, 31.69], [4.81, -8.35, 31.57], [0.47, -9.23, 30.51], [-1.83, -9.79, 30.45], [2.92, -8.19, 29.22], [3.77, -10.09, 28.68], [-1.25, -8.83, 28.19], [3.43, -7.07, 27.02], [4.28, -9.17, 26.95], [-2.96, -1.73, 44.68], [2.05, -9.79, 44.44], [0.18, -13.02, 43.41], [-3.5, -2.66, 42.98], [1.49, -10.76, 42.39], [-0.37, -0.59, 41.16], [-3.89, -3.34, 41.11], [3.36, -10.86, 40.04], [1.08, -11.48, 39.93], [0.05, -13.23, 38.67], [0.85, -1.81, 38.19], [1.65, -10.46, 37.71], [0.62, -12.21, 36.45], [-4.57, -4.47, 36.33], [-3.12, -1.96, 35.28], [2.07, -9.7, 35.16], [0.2, -12.97, 33.9], [-3.5, -2.64, 33.42], [1.5, -10.72, 32.95], [-0.38, -0.6, 31.69], [-3.89, -3.32, 31.57], [3.37, -10.85, 30.5], [1.08, -11.47, 30.45], [0.08, -13.22, 29.19], [0.9, -1.78, 28.65], [1.7, -10.46, 28.1], [0.68, -12.22, 27.11], [-4.4, -4.27, 26.88], [-0.07, -3.4, 44.68], [-0.85, -1.42, 44.44], [-2.72, -4.65, 43.41], [-0.6, -4.33, 42.98], [-1.41, -2.39, 42.39], [-3.27, -5.61, 41.16], [-0.99, -5.01, 41.11], [0.46, -2.49, 40.04], [-1.82, -3.11, 39.93], [-2.85, -4.86, 38.67], [-2.05, -6.83, 38.19], [-1.25, -2.09, 37.71], [-2.28, -3.84, 36.45], [-1.67, -6.14, 36.33], [-0.22, -3.63, 35.28], [-0.83, -1.33, 35.16], [-2.7, -4.61, 33.9], [-0.6, -4.32, 33.42], [-1.4, -2.35, 32.95], [-3.3, -5.64, 31.68], [-1.0, -4.99, 31.57], [0.43, -2.47, 30.49], [-1.83, -3.1, 30.45], [-2.8, -4.82, 29.19], [-2.04, -6.83, 28.69], [-1.25, -2.02, 28.04], [-2.17, -3.97, 27.06], [-1.68, -6.08, 26.89], [2.83, -5.08, 44.68], [-3.75, -6.44, 44.44], [0.18, -6.32, 43.41], [2.3, -6.01, 42.98], [1.49, -4.06, 42.39], [-0.37, -7.28, 41.16], [1.91, -6.68, 41.11], [-2.44, -7.51, 40.04], [1.08, -4.79, 39.93], [0.05, -6.53, 38.67], [0.85, -8.5, 38.19], [1.65, -3.77, 37.71], [0.62, -5.52, 36.45], [1.23, -7.81, 36.33], [2.68, -5.3, 35.28], [-3.73, -6.35, 35.16], [0.2, -6.28, 33.9], [2.3, -5.99, 33.42], [1.5, -4.02, 32.95], [-0.39, -7.28, 31.68], [1.9, -6.67, 31.58], [-2.49, -7.53, 30.52], [1.03, -4.81, 30.29], [-0.02, -6.65, 29.31], [0.83, -8.45, 28.69], [1.66, -3.69, 28.18], [-0.07, -6.76, 25.65], [1.37, -7.77, 26.89]], "largest_force_eV_per_A": 0.03}, "notes_on_the_results": {"warnings": ["NaLuS₂'s bare levels, and so the dipole, are those of its partly filled plane, and may be far from a real surface's. So may the line-up, where the crystals hardly bond.", "The joined cell has rearranged, moving an atom of Na in NaLuS₂ by 4.1 Å and an atom of Ca in Ca₂SnO₄ by 1.9 Å, and another search could end elsewhere.", "The crystals have begun to react or mix, and the values include that. These atoms have lost at least half of their shortest bonds to their own crystal, and are bonded to the other: 1 Ca of Ca₂SnO₄ (from O to S).", "Alone, the slab of NaLuS₂ has rearranged, moving an atom of Na by 3.9 Å. Its bare levels are that slab's, and the work is measured against it."]}, "run_times": ["structure search with the learned potential PET-MAD and D3 (184 atoms): 346 s on 16 vCPUs (AMD EPYC).", "r²SCAN+rVV10 potentials and edges of a bulk crystal in our DFT code (4 atoms): 4 s on 16 vCPUs (AMD EPYC).", "HSE06 band edges of a bulk crystal in our DFT code (4 atoms): 17 s on 16 vCPUs (AMD EPYC).", "r²SCAN+rVV10 potentials and edges of a bulk crystal in our DFT code (14 atoms): 17 s on 16 vCPUs (Intel Xeon).", "HSE06 band edges of a bulk crystal in our DFT code (14 atoms): 13 s on 16 vCPUs (AMD EPYC).", "r²SCAN+rVV10 relaxation of a slab in our DFT code, 4 runs (72 to 184 atoms): 385 to 2,988 s each on 16 vCPUs (Intel Xeon).", "r²SCAN+rVV10 single point of a slab in our DFT code, 4 runs (72 to 184 atoms): 138 to 1,874 s each on 16 vCPUs (Intel Xeon).", "r²SCAN+rVV10 relaxation of a slab in our DFT code, 3 runs (112 atoms): 83 to 246 s each on 16 vCPUs (Intel Xeon).", "r²SCAN+rVV10 single point of a slab in our DFT code, 3 runs (112 atoms): 51 to 96 s each on 16 vCPUs (Intel Xeon)."]}